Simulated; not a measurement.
{"formula": "NaBa3AuO6", "space_group": "R-3c", "property": "orbital make-up of the electronic states", "method": {"name": "r²SCAN, with Löwdin's projections of the states", "program": "our DFT code", "known_error": "In our tests on 61 crystals, our DFT code and VASP agreed within 0.05 eV on a centre and 1 point on a share nine times in ten, but another choice of orbitals often changes a share by 10 to 60% of itself, and typically moves a centre by 0.1 eV, or by 0.3 for an early metal's d and 0.7 for a metal's p."}, "notes": ["Our DFT code projects the states on free atoms' orbitals, made orthogonal by Löwdin's method, and our own script averages over energy, so counts and shares are approximate.", "A shell's centre is the mean energy of the middle 80% of its filled states, over all its element's atoms, and its marks are the means around their 10% and 90% points. Its count includes its share of the bonds, so a formally empty shell has one too.", "What a shell has below the lowest energy that is counted, as in the 2s bands of N, O and F, is left out, so its count can be short.", "Energies are from the valence-band top, and states are counted down to −12 eV, or −17 for Ba 5p. A shell may have gaps between its marks, so its centre is a mean and needn't be a level. Weight in a distant band can pull a mark far out, and the centre too.", "The shares of the highest filled and the lowest empty state are means over any states that are degenerate with them. Those within 0.3 eV can differ, since a flatter band nearby can outweigh that state.", "The rest of the states lies in shells that aren't named, such as most elements' outer s, or in no orbital, as between the atoms. Most metals' empty p shells aren't projected on, so their neighbours' counts and shares take in part of that weight.", "The empty d shell of Ba is projected on for the shares, and not for the counts.", "The d shell of Ba is wide enough to take in part of the neighbours' states, so its weight in the filled states can be too high.", "These states are calculated without spin–orbit coupling, which would split Au 5d and Ba 5p.", "The remaining notes are on the crystal's structure and ground state.", "In our tests on compounds of Rh, Ir, Pd, Pt or Au with oxygen or a halogen, the gap in r²SCAN was typically 30 to 50% narrower than HSE06's, which may itself be too wide."], "structure": {"cell": {"a": 10.167, "c": 11.956}, "sites": [["Na", "6a", 0, 0, 0.25], ["Ba", "18e", 0.3559, 0, 0.25], ["Au", "6b", 0, 0, 0], ["O", "36f", 0.0164, 0.169, 0.3988]], "relaxed_in": "r²SCAN", "starting_structure": "a guess, made by putting other elements into another crystal's structure, and relaxing or resizing it with learned potentials"}, "values": {"filled_shells": {"Ba 5p": {"electrons_per_atom": 5.9, "centre_eV": -10.62, "lower_mark_eV": -11.0, "upper_mark_eV": -9.5}, "Au 5d": {"electrons_per_atom": 8.2, "centre_eV": -5.16, "lower_mark_eV": -5.7, "upper_mark_eV": -1.5}, "O 2p": {"electrons_per_atom": 5.2, "centre_eV": -1.43, "lower_mark_eV": -4.6, "upper_mark_eV": -0.3}}, "shares_within_0.3_eV_of_the_valence_band_top_percent": {"O 2p": 79, "Au 5d": 13, "Ba 5d": 3, "the rest": 5}, "shares_within_0.3_eV_of_the_conduction_band_bottom_percent": {"O 2p": 55, "Au 5d": 31, "Ba 5d": 7, "the rest": 8}, "shares_of_the_highest_filled_state_percent": {"O 2p": 78, "Au 5d": 17, "Ba 5d": 1, "the rest": 4}, "shares_of_the_lowest_empty_state_percent": {"O 2p": 50, "Au 5d": 31, "Ba 5d": 12, "the rest": 7}}, "ground_state": {"method": "r²SCAN", "program": "our DFT code", "energy_above_hull_meV_per_atom": 0, "magnetic_order": "none"}, "notes_on_the_results": {"notes": ["The highest energy at which Ba 5p holds most of the states is −10.16 eV, and the next band begins 4.35 eV above that."]}, "run_times": {"this_property": ["Our DFT code, r²SCAN single point with density of states, 2 runs (22 atoms, 4×4×4 k-mesh, 8×8×8 k-mesh for the density of states): 13 to 14 s each on 16 vCPUs (AMD EPYC).", "Of these, the runs added for the analysis of the shells (methods run: r²SCAN) used 3.5 vCPU-minutes.", "Of these, the runs added for the analysis of the band edges (methods run: r²SCAN) used 3.7 vCPU-minutes.", "A calculation may also rest on runs that weren't added for it."]}}